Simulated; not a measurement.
{"series": "Adsorption of the secondary amines on a free monolayer of MoS₂", "what_changes": "the alkyl groups", "about": "These values are gathered from the members' own records, and the series may have further members that aren't given here. A pair of members is compared in the methods that have both. The methods disagree on it if two put it in opposite orders, each by more than any stated margin, and it's otherwise too close to tell if one is within that margin. Signs are counted likewise. A percentage is null where the mean size is within the margin. Agreement between methods doesn't show that they're right.", "quantities": [{"quantity": "adsorption energy, in eV", "methods_and_checks": ["Plane-wave PAW DFT, with one adsorbate in a periodic slab's cell. A learned potential proposed the poses, r²SCAN+rVV10 relaxed the best, and the other functionals took its lowest structure, which they relaxed again on metals and left as it was elsewhere, so another form may be lower in them. Each value is for the lowest structure found in which the adsorbate stays whole, counted from the clean slab and the free adsorbate, and is negative for binding. A member that reacted in every start, or in effect in its lowest structure, is missing. Reactions weren't searched for and no barrier was calculated, so a member with no remark on a lower product may be only metastable too. Members can also differ in their cell, as each one's coverage shows, and unlike surfaces in their slab's thickness and in how fully they're ended."], "members": [{"member": "HNMe2", "note": "0.7 per nm²; no bond to the surface; its class is unchecked against measurements", "r²SCAN+rVV10": -0.39, "rev-vdW-DF2": -0.39, "RPBE-D3": -0.39, "HSE06-D3": -0.46, "ωB97M-V": -0.43}, {"member": "HNEtMe", "note": "0.7 per nm²; no bond to the surface; its class is unchecked against measurements", "r²SCAN+rVV10": -0.4, "rev-vdW-DF2": -0.4, "RPBE-D3": -0.42, "HSE06-D3": -0.51, "ωB97M-V": -0.46}, {"member": "HNEt2", "note": "0.7 per nm²; no bond to the surface; its class is unchecked against measurements", "r²SCAN+rVV10": -0.45, "rev-vdW-DF2": -0.44, "RPBE-D3": -0.49, "HSE06-D3": -0.59, "ωB97M-V": -0.52}], "agreement": {"margin": 0.05, "all methods": {"on_each_member's_sign": {"agree": 3, "disagree": 0}, "on_each_pair's_order": {"agree": 0, "disagree": 0, "too_close_to_tell": 3}}, "rev-vdW-DF2 against r²SCAN+rVV10": {"on_each_member's_sign": {"agree": 3, "disagree": 0}, "on_each_pair's_order": {"agree": 0, "disagree": 0, "too_close_to_tell": 3}, "mean_difference": 0.00333, "mean_absolute_difference_as_percent_of_the_mean_size": 0.8, "mean_absolute_difference_in_changes_between_members_as_percent_of_their_mean_size": null}, "RPBE-D3 against r²SCAN+rVV10": {"on_each_member's_sign": {"agree": 3, "disagree": 0}, "on_each_pair's_order": {"agree": 1, "disagree": 0, "too_close_to_tell": 2}, "mean_difference": -0.02, "mean_absolute_difference_as_percent_of_the_mean_size": 4.8, "mean_absolute_difference_in_changes_between_members_as_percent_of_their_mean_size": null}, "HSE06-D3 against r²SCAN+rVV10": {"on_each_member's_sign": {"agree": 3, "disagree": 0}, "on_each_pair's_order": {"agree": 1, "disagree": 0, "too_close_to_tell": 2}, "mean_difference": -0.107, "mean_absolute_difference_as_percent_of_the_mean_size": 25.8, "mean_absolute_difference_in_changes_between_members_as_percent_of_their_mean_size": null}, "ωB97M-V against r²SCAN+rVV10": {"on_each_member's_sign": {"agree": 3, "disagree": 0}, "on_each_pair's_order": {"agree": 1, "disagree": 0, "too_close_to_tell": 2}, "mean_difference": -0.0567, "mean_absolute_difference_as_percent_of_the_mean_size": 13.7, "mean_absolute_difference_in_changes_between_members_as_percent_of_their_mean_size": null}}}]}